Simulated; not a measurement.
{"formula": "Cs2TiH4F10", "space_group": "P2_1/c", "property": "orbital make-up of the electronic states", "method": {"name": "r²SCAN, with Löwdin's projections of the states", "program": "our DFT code", "known_error": "In our tests on 61 crystals, our DFT code and VASP agreed within 0.05 eV on a centre and 1 point on a share nine times in ten, but another choice of orbitals often changes a share by 10 to 60% of itself, and typically moves a centre by 0.1 eV, or by 0.3 for an early metal's d and 0.7 for a metal's p."}, "notes": ["Our DFT code projects the states on free atoms' orbitals, made orthogonal by Löwdin's method, and our own script averages over energy, so counts and shares are approximate.", "A shell's centre is the mean energy of the middle 80% of its filled states, over all its element's atoms, and its marks are the means around their 10% and 90% points. Its count includes its share of the bonds, so a formally empty shell has one too.", "What a shell has below the lowest energy that is counted, as in the 2s bands of N, O and F, is left out, so its count can be short.", "Energies are from the valence-band top, and states are counted down to −12 eV, or −17 for Cs 5p. A shell may have gaps between its marks, so its centre is a mean and needn't be a level. Weight in a distant band can pull a mark far out, and the centre too.", "The shares of the highest filled and the lowest empty state are means over any states that are degenerate with them. Those within 0.3 eV can differ, since a flatter band nearby can outweigh that state.", "The rest of the states lies in shells that aren't named, such as most elements' outer s, or in no orbital, as between the atoms. Most metals' empty p shells aren't projected on, so their neighbours' counts and shares take in part of that weight.", "The empty d shell of Cs isn't projected on, so the other atoms' shares take in part of that weight.", "These states are calculated without spin–orbit coupling, which would split Cs 5p.", "The remaining notes are on the crystal's structure and ground state.", "The gap of a halide in r²SCAN is typically 25 to 35% too narrow, by our tests."], "values": {"filled_shells": {"Cs 5p": {"electrons_per_atom": 6.0, "centre_eV": -3.29, "lower_mark_eV": -3.6, "upper_mark_eV": -1.8}, "Ti 3d": {"electrons_per_atom": 1.7, "centre_eV": -2.26, "lower_mark_eV": -3.4, "upper_mark_eV": -1.7}, "H 1s": {"electrons_per_atom": 0.3, "centre_eV": -4.8, "lower_mark_eV": -5.0, "upper_mark_eV": -4.1}, "F 2p": {"electrons_per_atom": 5.6, "centre_eV": -1.22, "lower_mark_eV": -4.0, "upper_mark_eV": -0.2}}, "shares_within_0.3_eV_of_the_valence_band_top_percent": {"F 2p": 98, "the rest": 2}, "shares_within_0.3_eV_of_the_conduction_band_bottom_percent": {"Ti 3d": 82, "F 2p": 15, "the rest": 3}, "shares_of_the_highest_filled_state_percent": {"F 2p": 98, "the rest": 2}, "shares_of_the_lowest_empty_state_percent": {"Ti 3d": 82, "F 2p": 14, "H 1s": 1, "the rest": 3}}, "structure": {"cell": {"a": 7.681, "b": 7.08, "c": 10.319, "beta": 115.69}, "sites": [["Cs", "4e", 0.368, 0.2157, 0.8343], ["Ti", "2a", 0, 0, 0], ["H", "4e", 0.1762, 0.5974, 0.9985], ["H", "4e", 0.2212, 0.7028, 0.7718], ["F", "4e", 0.0244, 0.7501, 0.4485], ["F", "4e", 0.0467, 0.582, 0.6868], ["F", "4e", 0.2631, 0.0341, 0.0635], ["F", "4e", 0.2794, 0.5068, 0.0328], ["F", "4e", 0.3393, 0.7275, 0.3204]], "relaxed_in": "r²SCAN", "starting_structure": "a guess, made by putting other elements into another crystal's structure, and relaxing or resizing it with learned potentials"}, "ground_state": {"method": "r²SCAN", "program": "our DFT code", "energy_above_hull_meV_per_atom": 0, "magnetic_order": "none"}, "notes_on_the_results": {"notes": ["The highest energy at which Cs 5p holds most of the states is −3.09 eV, and the next band begins 0.45 eV above that."]}, "run_times": {"this_property": ["Our DFT code, r²SCAN single point with density of states (34 atoms, 48 k-points, 384-point k-mesh for the density of states): 68 s on 16 vCPUs (Intel Xeon)."]}}